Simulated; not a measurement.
{"series": "Adsorption of ammonia and the methylamines on 4H-SiC(0001), with one OH on each top Si atom", "what_changes": "the number of methyl groups", "about": "These values are gathered from the members' own records, and the series may have further members that aren't given here. A pair of members is compared in the methods that have both. The methods disagree on it if two put it in opposite orders, each by more than any stated margin, and it's otherwise too close to tell if one is within that margin. Signs are counted likewise. A percentage is null where the mean size is within the margin. Agreement between methods doesn't show that they're right.", "quantities": [{"quantity": "adsorption energy, in eV", "methods_and_checks": ["Plane-wave PAW DFT, with one adsorbate in a periodic slab's cell. A learned potential proposed the poses, r²SCAN+rVV10 relaxed the best, and the other functionals took its lowest structure, which they relaxed again on metals and left as it was elsewhere, so another form may be lower in them. Each value is for the lowest structure found in which the adsorbate stays whole, counted from the clean slab and the free adsorbate, and is negative for binding. A member that reacted in every start, or in effect in its lowest structure, is missing. Reactions weren't searched for and no barrier was calculated, so a member with no remark on a lower product may be only metastable too. Members can also differ in their cell, as each one's coverage shows, and unlike surfaces in their slab's thickness and in how fully they're ended."], "members": [{"member": "NH3", "note": "1.0 per nm²; hydrogen-bonded; its class is unchecked against measurements", "r²SCAN+rVV10": -0.46, "rev-vdW-DF2": -0.44, "RPBE-D3": -0.37, "HSE06-D3": -0.45, "ωB97M-V": -0.39}, {"member": "HNMe2", "note": "1.0 per nm²; hydrogen-bonded; its class is unchecked against measurements", "r²SCAN+rVV10": -0.65, "rev-vdW-DF2": -0.63, "RPBE-D3": -0.57, "HSE06-D3": -0.62, "ωB97M-V": -0.57}, {"member": "NMe3", "note": "1.0 per nm²; hydrogen-bonded; its class is unchecked against measurements", "r²SCAN+rVV10": -0.6, "rev-vdW-DF2": -0.56, "RPBE-D3": -0.52, "HSE06-D3": -0.57, "ωB97M-V": -0.59}], "agreement": {"margin": 0.05, "all methods": {"on_each_member's_sign": {"agree": 3, "disagree": 0}, "on_each_pair's_order": {"agree": 2, "disagree": 0, "too_close_to_tell": 1}}, "rev-vdW-DF2 against r²SCAN+rVV10": {"on_each_member's_sign": {"agree": 3, "disagree": 0}, "on_each_pair's_order": {"agree": 2, "disagree": 0, "too_close_to_tell": 1}, "mean_difference": 0.0267, "mean_absolute_difference_as_percent_of_the_mean_size": 4.7, "mean_absolute_difference_in_changes_between_members_as_percent_of_their_mean_size": 10.5}, "RPBE-D3 against r²SCAN+rVV10": {"on_each_member's_sign": {"agree": 3, "disagree": 0}, "on_each_pair's_order": {"agree": 2, "disagree": 0, "too_close_to_tell": 1}, "mean_difference": 0.0833, "mean_absolute_difference_as_percent_of_the_mean_size": 14.6, "mean_absolute_difference_in_changes_between_members_as_percent_of_their_mean_size": 5.3}, "HSE06-D3 against r²SCAN+rVV10": {"on_each_member's_sign": {"agree": 3, "disagree": 0}, "on_each_pair's_order": {"agree": 2, "disagree": 0, "too_close_to_tell": 1}, "mean_difference": 0.0233, "mean_absolute_difference_as_percent_of_the_mean_size": 4.1, "mean_absolute_difference_in_changes_between_members_as_percent_of_their_mean_size": 10.5}, "ωB97M-V against r²SCAN+rVV10": {"on_each_member's_sign": {"agree": 3, "disagree": 0}, "on_each_pair's_order": {"agree": 2, "disagree": 0, "too_close_to_tell": 1}, "mean_difference": 0.0533, "mean_absolute_difference_as_percent_of_the_mean_size": 9.4, "mean_absolute_difference_in_changes_between_members_as_percent_of_their_mean_size": 36.8}}}]}